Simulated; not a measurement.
{"property": "energy of slip along a plane", "host": "GeO2", "host_structure": "rutile-type", "slip": "slip by [0 0 1] on (0 1 0)", "series": ["The slip by [0 0 1] on (0 1 0) in rutile-type crystals", "Slip in rutile-type GeO2"], "definition": "It's the generalised stacking-fault energy: the excess over the perfect crystal, for each unit of area, as the crystal above a plane slips on that below. Its highest value is the unstable fault energy, and isn't a dislocation's Peierls barrier. On the straight path the atoms and the cell relax only along the normal. Its second half mirrors its first. On the free path they also relax sideways, at right angles to the vector. No atom relaxes along the vector, and the plane keeps its smallest cell, so a lower route may exist. This slip was chosen for its wide gap and short vector, and needn't be one that the crystal uses. Where the plane has unlike gaps between its layers of atoms, the curve is for one of them, which the structure shows.", "method": "r²SCAN, with plane waves and PAW, in a leaning periodic cell of 30 atoms with no vacuum, and one slip plane in its 22 Å. The learned potential PET-MAD mapped 121 shifts, up to 1.0 Å to either side of the straight path, in each of 2 gaps between atomic planes, and chose the gap. Its lowest route gave the free path's starts. The plane waves faded out smoothly about a cutoff of 540 eV, with Gaussian smearing of 0.05 eV, and energies are taken to zero width. It was relaxed on 9×6×1 (generalised) k-points, and its energy is on 16×11×1. The DFT code's search for lower electronic states ran on each final structure, and included magnetic ones. HSE06, PBEsol and LDA repeated the highest points as single points on r²SCAN's structures, at 510, 510 and 510 eV. The structures were scaled by 1.004 for PBEsol and 0.995 for LDA, which brings the pure host to that functional's own volume. HSE06 took the coarser mesh, and its energies add r²SCAN's change from that to the finer one. There is no spin–orbit coupling, and no vibration or temperature. Neighbours are listed out to 2.29 Å, or to 1.22 times the nearest one's distance if that is more.", "known_errors": "The energy of slip hasn't been checked against measurements. Cells half as long again moved six curves' tops by 0.3% on average. A search on a wider grid, with about four times the points, found no lower unbroken path for any of 20 curves drawn at random.", "doubts": ["Some of these results are doubtful; see the notes after them."], "geometry_r2SCAN": {"vector_in_the_printed_cells_ang": [-2.87, 0.0, 0.0], "its_length_ang": 2.87, "gap_between_the_atomic_planes_ang": 0.495}, "straight_path": {"highest_energy_mJ_per_m2": {"r2SCAN": 3327, "HSE06": 3308, "PBEsol": 3038, "LDA": 3428}, "agreement": "The methods agree on the sign. They span 390, or 12% of their mean size.", "its_share_of_the_vector": 0.5, "steepest_slope_r2SCAN_GPa": 47.43, "curve_r2SCAN": {"share_of_the_vector": [0.1, 0.2, 0.3, 0.4, 0.5], "energy_mJ_per_m2": [415, 1536, 2777, 3255, 3327], "restoring_stress_GPa": [28.33, 46.7, 32.28, 6.06, 0.0], "expansion_along_the_normal_ang": [0.02, 0.12, 0.44, 1.06, 1.26], "gap_on_the_mesh_eV": [2.72, 2.37, 2.18, 2.29, 2.3], "shortest_distance_across_the_plane_ang": ["Ge–O 1.94", "O–Ge 2.06", "O–Ge 2.39", "O–O 2.71", "O–O 2.81"]}, "at_the_highest_point_r2SCAN": {"on_the_coarser_mesh_mJ_per_m2": 3327, "nearest_inequivalent_atoms": [{"element": "O", "height_ang": -4.79, "neighbours_ang": "2 Ge at 1.876, 1 Ge at 1.914", "bader_charge_e": -1.3}, {"element": "Ge", "height_ang": -3.93, "neighbours_ang": "4 O at 1.874, 1 O at 1.915, 1 O at 1.926", "bader_charge_e": 2.6}, {"element": "O", "height_ang": -3.09, "neighbours_ang": "2 Ge at 1.872, 1 Ge at 1.928", "bader_charge_e": -1.31}, {"element": "O", "height_ang": -2.56, "neighbours_ang": "2 Ge at 1.873, 1 Ge at 1.926", "bader_charge_e": -1.26}, {"element": "Ge", "height_ang": -1.71, "neighbours_ang": "4 O at 1.872, 1 O at 1.928", "bader_charge_e": 2.44}, {"element": "O", "height_ang": -0.87, "neighbours_ang": "2 Ge at 1.870", "bader_charge_e": -1.16}], "cell_ang": [[2.87, 0.0, 0.0], [0.0, 4.412, 0.0], [-1.435, 0.0, 23.319]], "atoms_ang": ["O 0.000 3.061 -0.509", "Ge 1.435 2.206 0.346", "O 0.000 1.350 1.201", "O 1.435 3.556 1.698", "Ge 0.000 0.000 2.553", "O 1.435 0.855 3.406", "O 0.000 3.061 3.909", "Ge 1.435 2.206 4.763", "O 0.000 1.350 5.607", "O 1.435 3.556 6.136", "Ge 0.000 0.000 6.983", "O 1.435 0.855 7.823", "O 1.435 3.061 9.571", "Ge 0.000 2.206 10.411", "O 1.435 1.350 11.258", "O 0.000 3.556 11.787", "Ge 1.435 0.000 12.631", "O 0.000 0.855 13.485", "O 1.435 3.061 13.988", "Ge 0.000 2.206 14.841", "O 1.435 1.350 15.696", "O 0.000 3.556 16.193", "Ge 1.435 0.000 17.048", "O 0.000 0.855 17.903", "O 1.435 3.061 18.398", "Ge 0.000 2.206 19.254", "O 1.435 1.350 20.109", "O 0.000 3.556 20.604", "Ge 1.435 0.000 21.459", "O 0.000 0.855 22.315"]}}, "free_path": {"highest_energy_mJ_per_m2": {"r2SCAN": 2280, "HSE06": 2062, "PBEsol": 2071, "LDA": 2549}, "agreement": "The methods agree on the sign. They span 487, or 22% of their mean size.", "its_share_of_the_vector": 0.5, "curve_r2SCAN": {"share_of_the_vector": [0.1, 0.2, 0.3, 0.4, 0.5, 0.6, 0.7, 0.8, 0.9], "energy_mJ_per_m2": [414, 1531, 2198, 2266, 2280, 2266, 2198, 1531, 414], "restoring_stress_GPa": [28.27, 45.76, 4.39, 1.11, 0.0, -1.11, -4.39, -45.76, -28.27], "expansion_along_the_normal_ang": [0.02, 0.13, 1.38, 1.81, 1.92, 1.81, 1.38, 0.13, 0.02], "move_to_the_side_ang": [0.0, 0.0, 0.01, 0.02, 0.02, 0.02, 0.01, 0.0, 0.0], "gap_on_the_mesh_eV": [2.72, 2.39, 2.72, 2.74, 2.74, 2.74, 2.72, 2.39, 2.72], "shortest_distance_across_the_plane_ang": ["Ge–O 1.94", "Ge–O 2.08", "O–O 2.84", "O–O 3.05", "O–O 3.11", "O–O 3.05", "O–O 2.84", "Ge–O 2.08", "Ge–O 1.94"]}, "at_the_highest_point_r2SCAN": {"on_the_coarser_mesh_mJ_per_m2": 2280, "nearest_inequivalent_atoms": [{"element": "O", "height_ang": -5.11, "neighbours_ang": "2 Ge at 1.874, 1 Ge at 1.916", "bader_charge_e": -1.31}, {"element": "Ge", "height_ang": -4.26, "neighbours_ang": "1 O at 1.868, 2 O at 1.874, 2 O at 1.889, 1 O at 1.916", "bader_charge_e": 2.61}, {"element": "O", "height_ang": -3.45, "neighbours_ang": "1 Ge at 1.836, 2 Ge at 1.889", "bader_charge_e": -1.32}, {"element": "O", "height_ang": -2.84, "neighbours_ang": "1 Ge at 1.868, 2 Ge at 1.953", "bader_charge_e": -1.28}, {"element": "Ge", "height_ang": -2.07, "neighbours_ang": "2 O at 1.810, 1 O at 1.836, 2 O at 1.953", "bader_charge_e": 2.48}, {"element": "O", "height_ang": -1.11, "neighbours_ang": "2 Ge at 1.810", "bader_charge_e": -1.19}], "cell_ang": [[2.87, 0.0, 0.0], [0.0, 4.412, 0.0], [-1.435, -0.019, 23.982]], "atoms_ang": ["O 0.000 3.098 -0.899", "Ge 1.435 2.240 -0.046", "O 0.000 1.381 0.805", "O 1.435 3.585 1.311", "Ge 0.000 0.036 2.161", "O 1.435 0.898 3.007", "O 0.000 3.103 3.526", "Ge 1.435 2.243 4.371", "O 0.000 1.320 5.182", "O 1.435 3.448 5.799", "Ge 0.000 0.115 6.568", "O 1.435 0.660 7.528", "O 1.435 2.847 9.743", "Ge 0.000 2.302 10.703", "O 1.435 1.222 11.471", "O 0.000 3.506 12.089", "Ge 1.435 0.018 12.899", "O 0.000 0.878 13.744", "O 1.435 3.085 14.264", "Ge 0.000 2.223 15.110", "O 1.435 1.360 15.960", "O 0.000 3.568 16.466", "Ge 1.435 0.015 17.317", "O 0.000 0.873 18.170", "O 1.435 3.078 18.670", "Ge 0.000 2.221 19.523", "O 1.435 1.365 20.378", "O 0.000 3.570 20.875", "Ge 1.435 0.016 21.729", "O 0.000 0.872 22.583"]}}, "perfect_crystal_r2SCAN": {"space_group": "P4_2/mnm (136)", "unstrained_cell_to_which_the_indices_refer": {"a_ang": 4.412, "b_ang": 4.412, "c_ang": 2.87, "alpha": 90.0, "beta": 90.0, "gamma": 90.0}, "bulk_modulus_at_fixed_shape_and_sites_GPa": 269, "unstrained_gap_eV": 2.5, "atoms": [{"element": "O", "neighbours_ang": "2 Ge at 1.877, 1 Ge at 1.910", "bader_charge_e": -1.31}, {"element": "Ge", "neighbours_ang": "4 O at 1.877, 2 O at 1.910", "bader_charge_e": 2.61}]}, "notes_on_the_results": {"doubts": ["On the free path the crystal came apart at 0.40, 0.50 and 0.60 of the vector, so the energy there is that of two constrained faces, and no barrier to slip."]}, "run_times": ["r²SCAN relaxation of the perfect crystal, in the DFT code (6 atoms): 18 s on 8 vCPUs (AMD EPYC).", "a search of paths of slip on the learned potential PET-MAD (18 atoms): 57 s on 16 vCPUs (Intel Xeon).", "r²SCAN single points of the perfect crystal, in the DFT code (30 atoms): 121 s on 8 vCPUs (Intel Xeon).", "r²SCAN relaxations and single points along a slip, in the DFT code, 14 runs (30 atoms): 102 to 491 s each on 16 vCPUs (AMD EPYC, Intel Xeon).", "HSE06 single points on r²SCAN's structures, in the DFT code (30 atoms): 880 s on 16 vCPUs (Intel Xeon).", "PBEsol search for the perfect crystal's volume, in the DFT code (6 atoms): 11 s on 8 vCPUs (Intel Xeon).", "PBEsol single points on r²SCAN's structures, in the DFT code (30 atoms): 300 s on 16 vCPUs (Intel Xeon).", "LDA search for the perfect crystal's volume, in the DFT code (6 atoms): 11 s on 8 vCPUs (Intel Xeon).", "LDA single points on r²SCAN's structures, in the DFT code (30 atoms): 918 s on 16 vCPUs (Intel Xeon)."]}